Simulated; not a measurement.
{"formula": "FrK2Sc(PO4)2", "space_group": "P-3m1", "property": "Bader charges", "method": {"name": "r²SCAN, with Bader's analysis of the density", "program": "our DFT code", "known_error": "In our tests on over 100 crystals, our DFT code's and VASP's mean charges of an element differed by 0.01 e in the median, and by about 0.3 e at most, in perchlorates, where our DFT code's match a calculation with all the electrons."}, "notes": ["A Bader charge is not an oxidation state: in a salt it's usually smaller, and in an alloy it also counts how the atoms share the space.", "Our own script averages the atoms' charges, and gives any maximum of the density on a bond between two like atoms of a non-metal or metalloid to those atoms.", "The values leave out spin–orbit coupling.", "The remaining notes are on the crystal's structure and ground state.", "Nearly all the compounds of Fr from which the hull is built are copies of like elements' compounds, so a missing competing phase is likelier than usual.", "The gap in r²SCAN is typically 20 to 30% too narrow, by our tests."], "values": {"mean_charges_e": {"Fr": 0.9, "K": 0.87, "Sc": 2.21, "P": 3.86, "O": -1.57}, "mean_basin_volumes_Å3": {"Fr": 34.5, "K": 18.3, "Sc": 8.4, "P": 2.7, "O": 15.6}}, "structure": {"cell": {"a": 5.515, "c": 7.974}, "sites": [["Fr", "1a", 0, 0, 0], ["K", "2d", "1/3", "2/3", 0.2548], ["Sc", "1b", 0, 0, 0.5], ["P", "2d", "1/3", "2/3", 0.7163], ["O", "2d", "1/3", "2/3", 0.9062], ["O", "6i", 0.1809, 0.8191, 0.6494]], "relaxed_in": "r²SCAN", "starting_structure": "a guess, made by putting other elements into another crystal's structure, with its cell estimated from like compounds, by learned potentials and a fit to DFT's volumes"}, "ground_state": {"method": "r²SCAN", "program": "our DFT code", "energy_above_hull_meV_per_atom": 0, "magnetic_order": "none"}, "run_times": {"this_property": ["Our DFT code, r²SCAN single point with Bader charges (14 atoms, 240 k-points): 25 s on 4 vCPUs (Intel Xeon)."]}}